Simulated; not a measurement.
{"material": "Pmn2₁ Cu₂MgSiS₄(010) on I4/mcm BaTe₂(100)", "family": "junctions of semiconductors and insulators", "design": {"substrate": "BaTe2", "film": "Cu2MgSiS4", "fit": 1}, "method": "One abrupt interface between two stoichiometric slabs in vacuum, at 0 K, with the film strained to the substrate. Indices are on the axes of each space group's standard setting. Each crystal was relaxed beforehand in r²SCAN+rVV10 in VASP. The learned potential PET-MAD ranked its faces and endings, and with D3 chose the arrangement, and but for magnetic metals and some other magnets set the film's thinning and inner displacements and each slab's far face, which DFT holds as they are. r²SCAN+rVV10 in our DFT code (PAW, 480 eV, dipole correction) relaxed up to 6 Å on each side of the interface, and the same atoms of each slab alone, for up to three pairs of endings. The values are those of the pair with the highest work of separation less the cost of its two cuts, which is the potential's less what the bare slabs gain in DFT. Band edges are those of the unstrained bulk crystals in HSE06, plus any spin–orbit shift from r²SCAN in VASP, lined up by the atoms' potentials in each slab's middle, and followed to the interface along any field there.", "check_against_measurements": {"summary": "The valence offsets were compared with published measurements on 103 pairs, whatever face was measured, and the conduction offsets on 40, many of them derived from measured gaps. They were 0.91 and 0.93 eV off (root mean square). Half of the valence offsets were within 0.38 eV, but 19 missed by over 1 eV, and the worst by 3.9 eV. Sorted afterwards, those with a face that is said to be made neutral by a partly filled plane, or with a warning of a field, did no better than predicting no change, and those with a gap of over 6 eV were about 1.2 eV off. The work and the dipole are unchecked. About a fifth of the library was added after this comparison: most of its magnets, ordered alloys and semimetals, every crystal of over 24 atoms, and those with Pr, Nd or a noble gas.", "properties": {"valence offset": {"bar": "missed, with a mean error in a change of 0.92 eV, against a bar of 0.35 and 1.76 for predicting no change", "least_change_taken_as_resolved": "0.95 eV"}, "conduction offset": {"bar": "missed, with a mean error in a change of 0.70 eV, against a bar of 0.35 and 1.42 for predicting no change", "least_change_taken_as_resolved": "0.95 eV"}}}, "warnings": ["Nothing tests how far the two crystals would react in time, or whether this interface could be grown. Other faces, endings or oxygen contents can give very different values."], "substrate": {"formula": "BaTe2", "space_group": "I4/mcm", "lattice_lengths_A": [7.206, 7.206, 8.941], "face": "(100)", "cells_in_the_ending": 1, "outer_planes_before_relaxing": "Te₂, Ba₂ at 1.0 Å, Te₂ at 2.0 Å", "on_the_relaxed_bare_face": "each element's outermost atom lies at a depth of 0.0 Å for Te and 1.1 Å for Ba", "hse06_gap_eV": 1.08, "r2scan_rvv10_gap_without_spin_orbit_coupling_eV": 0.75, "spin_orbit_coupling_included": true, "bare_ionisation_energy_eV": 4.42, "bare_electron_affinity_eV": 3.34}, "film": {"formula": "Cu2MgSiS4", "space_group": "Pmn2_1", "lattice_lengths_A": [7.507, 6.385, 6.154], "face": "(010)", "cells_in_the_ending": 1, "outer_planes_before_relaxing": "Cu₂S₂, MgSiS at 1.0 Å, S at 1.3 Å", "on_the_relaxed_bare_face": "each element's outermost atom lies at a depth of 0.0 Å for S, 0.8 Å for Cu, 1.1 Å for Si and 1.4 Å for Mg", "note": "The lattice lengths are the unstrained crystal's, and the bare levels the strained film's.", "hse06_gap_eV": 3.11, "r2scan_rvv10_gap_without_spin_orbit_coupling_eV": 2.24, "spin_orbit_coupling_included": true, "bare_ionisation_energy_eV": 6.0, "bare_electron_affinity_eV": 2.89}, "fit": "3 cells of Cu₂MgSiS₄(010) on 2 of BaTe₂(100), with [100] along [010], in 128.9 Å² and 228 atoms; the film is strained by −3.1% and −4.0% in the plane and +3.9% along its normal", "values": {"valence_offset_eV": -1.45, "conduction_offset_eV": 0.58, "work_of_separation_J_per_m2": 0.46, "shortest_distance_across_A": 2.54, "interface_dipole_eV": 0.13, "alignment": "straddling (type I), with the lower conduction edge in BaTe₂ and the higher valence edge in BaTe₂"}, "standard_errors": {}, "definitions": {"valence_offset_eV": "The film's valence edge less the substrate's.", "conduction_offset_eV": "The film's conduction edge less the substrate's.", "work_of_separation_J_per_m2": "The energy to part the interface into two relaxed slabs, with the film still strained.", "shortest_distance_across_A": "The shortest distance between an atom of the substrate and one of the film.", "interface_dipole_eV": "How far joining raises the film's levels against the substrate's, from where a common vacuum level puts them."}, "search": ["the learned potential PET-MAD, with D3's dispersion, relaxed 32 placings, and has a work of separation of 0.47 J/m² for this one", "BaTe₂ ends, before relaxing and in one cell of its face, in Te₂, Ba₂ at 1.0 Å, Te₂ at 2.0 Å", "Cu₂MgSiS₄ ends, before relaxing and in one cell of its face, in Cu₂S₂, MgSiS at 1.0 Å, S at 1.3 Å"], "other_endings": [], "bonding": "shortest distance across 2.54 Å (Cu–Te, the film's atom first); contacts within 1.17 times their covalent radii and 0.7 Å of both atoms' shortest: Cu–Te 2.3 per nm² at 2.54–2.64 Å, S–Ba 4.7 per nm² at 3.29–3.71 Å", "structure": {"cell_A": [[7.206, 0.0, 0.0], [0.0, 17.881, 0.0], [0.0, 0.0, 57.6]], "symbols": "Te Te Ba Ba Te Te Te Te Ba Ba Te Te Te Te Ba Ba Te Te Te Te Ba Ba Te Te Te Te Ba Ba Te Te Te Te Ba Ba Te Te Te Te Ba Ba Te Te Te Te Ba Ba Te Te Te Te Ba Ba Te Te Te Te Ba Ba Te Te Te Te Ba Ba Te Te Te Te Ba Ba Te Te Te Te Ba Ba Te Te Te Te Ba Ba Te Te S S Cu Cu S Si Mg S S Mg Si S Cu Cu S S S S Cu Cu S Si Mg S S Mg Si S Cu Cu S S S S Cu Cu S Si Mg S S Mg Si S Cu Cu S S S S Cu Cu S Si Mg S S Mg Si S Cu Cu S S S S Cu Cu S Si Mg S S Mg Si S Cu Cu S S S S Cu Cu S Si Mg S S Mg Si S Cu Cu S S S S Cu Cu S Si Mg S S Mg Si S Cu Cu S S S S Cu Cu S Si Mg S S Mg Si S Cu Cu S S S S Cu Cu S Si Mg S S Mg Si S Cu Cu S S", "substrate_atoms": 84, "positions_from_the_learned_potential_A": [[4.72, 4.47, 6.95], [2.49, 0.01, 6.95], [7.21, 2.24, 8.11], [0.0, 6.71, 8.1], [2.7, 4.47, 8.86], [4.51, 8.94, 8.86], [0.95, 17.88, 10.6], [6.25, 4.48, 10.61], [3.6, 6.71, 11.58], [3.6, 2.23, 11.58], [6.22, 8.94, 12.59], [0.99, 4.47, 12.59], [4.59, 4.47, 14.22], [2.62, 0.0, 14.22], [0.0, 2.24, 15.21], [0.0, 6.71, 15.21], [2.62, 4.47, 16.2], [4.59, 0.0, 16.2], [0.99, 0.0, 17.82], [6.22, 4.47, 17.82], [3.6, 6.71, 18.81], [3.6, 2.24, 18.81], [6.22, 0.0, 19.8], [0.99, 4.47, 19.8], [4.59, 4.47, 21.43], [2.62, 0.0, 21.43], [0.0, 2.24, 22.41], [0.0, 6.71, 22.41], [2.62, 4.47, 23.4], [4.59, 0.0, 23.4], [0.99, 0.0, 25.03], [6.22, 4.47, 25.03], [3.61, 6.72, 25.97], [3.62, 2.22, 26.09], [6.35, 0.03, 27.15], [0.96, 4.52, 27.05], [4.86, 4.63, 28.51], [2.46, 17.86, 28.8], [0.13, 2.42, 29.74], [0.03, 6.79, 29.65], [2.73, 4.74, 30.27], [4.71, 0.33, 30.4], [4.72, 13.41, 6.95], [2.49, 8.95, 6.95], [7.21, 11.18, 8.11], [0.0, 15.65, 8.1], [2.7, 13.41, 8.86], [4.51, 17.88, 8.86], [0.95, 8.94, 10.6], [6.25, 13.42, 10.61], [3.6, 15.65, 11.58], [3.6, 11.18, 11.58], [6.22, 17.88, 12.59], [0.99, 13.41, 12.59], [4.59, 13.41, 14.22], [2.62, 8.94, 14.22], [0.0, 11.18, 15.21], [0.0, 15.65, 15.21], [2.62, 13.41, 16.2], [4.59, 8.94, 16.2], [0.99, 8.94, 17.82], [6.22, 13.41, 17.82], [3.6, 15.65, 18.81], [3.6, 11.18, 18.81], [6.22, 8.94, 19.8], [0.99, 13.41, 19.8], [4.59, 13.41, 21.43], [2.62, 8.94, 21.43], [0.0, 11.18, 22.41], [0.0, 15.65, 22.41], [2.62, 13.41, 23.4], [4.59, 8.94, 23.4], [0.99, 8.94, 25.03], [6.22, 13.41, 25.03], [3.6, 15.63, 26.11], [3.59, 11.18, 25.99], [6.22, 8.94, 27.06], [0.89, 13.36, 27.11], [4.7, 13.19, 28.72], [2.37, 8.93, 28.36], [7.16, 11.01, 29.77], [7.12, 15.59, 29.75], [2.58, 13.21, 30.53], [4.46, 8.8, 30.11], [5.33, 6.31, 50.65], [1.94, 6.32, 50.65], [5.5, 8.32, 49.8], [1.75, 8.32, 49.8], [3.63, 9.51, 49.62], [3.63, 5.69, 49.55], [0.03, 5.85, 49.23], [0.03, 9.36, 48.92], [3.64, 6.32, 47.47], [3.63, 8.75, 47.29], [0.03, 8.65, 46.91], [0.04, 6.53, 46.9], [5.31, 11.59, 46.1], [1.97, 11.6, 46.09], [5.53, 9.35, 45.88], [1.74, 9.36, 45.88], [5.32, 6.35, 43.9], [1.97, 6.35, 43.9], [5.51, 8.58, 43.75], [1.74, 8.59, 43.73], [3.64, 9.49, 42.86], [3.65, 5.65, 42.8], [0.04, 5.72, 42.59], [0.03, 9.27, 42.41], [3.63, 6.29, 40.76], [3.65, 8.7, 40.58], [0.04, 8.63, 40.37], [0.03, 6.51, 40.32], [5.35, 11.58, 39.44], [1.9, 11.56, 39.43], [5.57, 9.34, 39.28], [1.72, 9.32, 39.28], [5.35, 6.35, 37.26], [1.94, 6.34, 37.26], [5.59, 8.6, 37.09], [1.87, 8.58, 37.13], [3.71, 9.49, 36.18], [3.64, 5.67, 36.2], [0.04, 5.81, 35.82], [0.16, 9.24, 35.79], [3.66, 6.36, 34.16], [3.75, 8.8, 33.85], [0.25, 8.73, 33.71], [0.24, 6.58, 33.44], [5.55, 11.52, 33.44], [2.2, 11.64, 32.54], [5.77, 9.46, 32.71], [1.84, 9.4, 32.48], [5.33, 12.27, 50.65], [1.94, 12.28, 50.65], [5.5, 14.28, 49.8], [1.75, 14.28, 49.8], [3.63, 15.47, 49.62], [3.63, 11.65, 49.55], [0.03, 11.82, 49.23], [0.03, 15.32, 48.92], [3.64, 12.28, 47.47], [3.63, 14.71, 47.29], [0.03, 14.61, 46.91], [0.04, 12.49, 46.9], [5.31, 17.55, 46.1], [1.97, 17.56, 46.09], [5.53, 15.32, 45.88], [1.74, 15.32, 45.88], [5.32, 12.31, 43.9], [1.97, 12.31, 43.9], [5.51, 14.54, 43.75], [1.74, 14.56, 43.73], [3.64, 15.45, 42.86], [3.65, 11.61, 42.8], [0.04, 11.68, 42.59], [0.03, 15.23, 42.41], [3.63, 12.25, 40.76], [3.65, 14.66, 40.58], [0.04, 14.59, 40.37], [0.03, 12.47, 40.32], [5.35, 17.54, 39.44], [1.9, 17.52, 39.43], [5.57, 15.3, 39.28], [1.72, 15.28, 39.28], [5.36, 12.29, 37.28], [1.96, 12.3, 37.28], [5.45, 14.54, 37.13], [1.74, 14.53, 37.1], [3.6, 15.46, 36.21], [3.66, 11.6, 36.22], [0.07, 11.68, 35.9], [7.18, 15.2, 35.82], [3.67, 12.31, 34.21], [3.53, 14.73, 33.9], [7.2, 14.65, 33.76], [0.28, 12.53, 33.59], [5.06, 17.34, 32.78], [1.65, 17.56, 33.5], [5.51, 15.14, 32.58], [1.59, 15.52, 32.68], [5.33, 0.35, 50.65], [1.94, 0.35, 50.65], [5.5, 2.36, 49.8], [1.75, 2.36, 49.8], [3.63, 3.55, 49.62], [3.63, 17.61, 49.55], [0.03, 17.78, 49.23], [0.03, 3.4, 48.92], [3.64, 0.36, 47.47], [3.63, 2.79, 47.29], [0.03, 2.69, 46.91], [0.04, 0.57, 46.9], [5.31, 5.63, 46.1], [1.97, 5.64, 46.09], [5.53, 3.39, 45.88], [1.74, 3.4, 45.88], [5.32, 0.39, 43.9], [1.97, 0.39, 43.9], [5.51, 2.62, 43.75], [1.74, 2.63, 43.73], [3.64, 3.53, 42.86], [3.65, 17.57, 42.8], [0.04, 17.64, 42.59], [0.03, 3.31, 42.41], [3.63, 0.33, 40.76], [3.65, 2.74, 40.58], [0.04, 2.67, 40.37], [0.03, 0.55, 40.32], [5.35, 5.62, 39.44], [1.9, 5.6, 39.43], [5.57, 3.38, 39.28], [1.72, 3.36, 39.28], [5.28, 0.41, 37.3], [1.89, 0.41, 37.29], [5.47, 2.65, 37.12], [1.72, 2.65, 37.09], [3.6, 3.55, 36.2], [3.59, 17.57, 36.25], [7.17, 17.62, 35.97], [7.17, 3.37, 35.83], [3.57, 0.38, 34.23], [3.6, 2.79, 33.92], [7.07, 2.69, 33.81], [6.89, 0.57, 33.68], [5.52, 5.54, 33.33], [2.12, 5.39, 32.82], [5.51, 3.45, 32.58], [1.57, 3.18, 32.68]], "relaxed_positions_A": [[4.72, 4.47, 6.95], [2.49, 0.01, 6.95], [7.21, 2.24, 8.11], [0.0, 6.71, 8.1], [2.7, 4.47, 8.86], [4.51, 8.94, 8.86], [0.95, 17.88, 10.6], [6.25, 4.48, 10.61], [3.6, 6.71, 11.58], [3.6, 2.23, 11.58], [6.22, 8.94, 12.59], [0.99, 4.47, 12.59], [4.59, 4.47, 14.22], [2.62, 0.0, 14.22], [0.0, 2.24, 15.21], [0.0, 6.71, 15.21], [2.62, 4.47, 16.2], [4.59, 0.0, 16.2], [0.99, 0.0, 17.82], [6.22, 4.47, 17.82], [3.6, 6.71, 18.81], [3.6, 2.24, 18.81], [6.22, 0.0, 19.8], [0.99, 4.47, 19.8], [4.59, 4.47, 21.43], [2.62, 0.0, 21.43], [0.0, 2.24, 22.41], [0.0, 6.71, 22.41], [2.62, 4.47, 23.4], [4.59, 0.0, 23.4], [0.99, 0.0, 25.03], [6.22, 4.47, 25.03], [3.61, 6.73, 25.97], [3.62, 2.23, 26.08], [6.36, 0.02, 27.15], [0.97, 4.53, 27.03], [4.86, 4.65, 28.52], [2.45, 17.84, 28.81], [0.14, 2.43, 29.71], [0.04, 6.81, 29.62], [2.73, 4.73, 30.29], [4.69, 0.38, 30.41], [4.72, 13.41, 6.95], [2.49, 8.95, 6.95], [7.21, 11.18, 8.11], [0.0, 15.65, 8.1], [2.7, 13.41, 8.86], [4.51, 17.88, 8.86], [0.95, 8.94, 10.6], [6.25, 13.42, 10.61], [3.6, 15.65, 11.58], [3.6, 11.18, 11.58], [6.22, 17.88, 12.59], [0.99, 13.41, 12.59], [4.59, 13.41, 14.22], [2.62, 8.94, 14.22], [0.0, 11.18, 15.21], [0.0, 15.65, 15.21], [2.62, 13.41, 16.2], [4.59, 8.94, 16.2], [0.99, 8.94, 17.82], [6.22, 13.41, 17.82], [3.6, 15.65, 18.81], [3.6, 11.18, 18.81], [6.22, 8.94, 19.8], [0.99, 13.41, 19.8], [4.59, 13.41, 21.43], [2.62, 8.94, 21.43], [0.0, 11.18, 22.41], [0.0, 15.65, 22.41], [2.62, 13.41, 23.4], [4.59, 8.94, 23.4], [0.99, 8.94, 25.03], [6.22, 13.41, 25.03], [3.6, 15.63, 26.1], [3.59, 11.17, 26.0], [6.23, 8.95, 27.03], [0.89, 13.37, 27.11], [4.69, 13.19, 28.73], [2.4, 8.92, 28.38], [7.16, 10.99, 29.73], [7.11, 15.58, 29.75], [2.59, 13.21, 30.55], [4.44, 8.81, 30.2], [5.33, 6.31, 50.68], [1.94, 6.31, 50.68], [5.5, 8.32, 49.83], [1.75, 8.32, 49.83], [3.63, 9.51, 49.65], [3.63, 5.69, 49.58], [0.03, 5.85, 49.26], [0.02, 9.36, 48.95], [3.64, 6.32, 47.5], [3.63, 8.75, 47.32], [0.03, 8.65, 46.94], [0.03, 6.53, 46.92], [5.31, 11.59, 46.13], [1.97, 11.59, 46.12], [5.52, 9.35, 45.91], [1.74, 9.36, 45.91], [5.32, 6.35, 43.93], [1.97, 6.35, 43.93], [5.51, 8.58, 43.78], [1.74, 8.59, 43.76], [3.63, 9.49, 42.88], [3.64, 5.65, 42.83], [0.04, 5.72, 42.62], [0.02, 9.27, 42.44], [3.62, 6.29, 40.79], [3.65, 8.7, 40.61], [0.04, 8.62, 40.4], [0.03, 6.51, 40.35], [5.34, 11.58, 39.47], [1.9, 11.56, 39.46], [5.57, 9.34, 39.31], [1.72, 9.32, 39.3], [5.37, 6.35, 37.28], [1.95, 6.34, 37.28], [5.57, 8.59, 37.12], [1.88, 8.58, 37.16], [3.71, 9.48, 36.17], [3.65, 5.66, 36.23], [0.06, 5.79, 35.83], [0.16, 9.23, 35.82], [3.65, 6.35, 34.19], [3.76, 8.78, 33.82], [0.26, 8.73, 33.74], [0.26, 6.58, 33.47], [5.57, 11.55, 33.46], [2.2, 11.63, 32.54], [5.78, 9.48, 32.74], [1.85, 9.39, 32.5], [5.33, 12.27, 50.68], [1.94, 12.27, 50.68], [5.5, 14.28, 49.83], [1.75, 14.28, 49.83], [3.63, 15.47, 49.65], [3.63, 11.65, 49.58], [0.03, 11.81, 49.26], [0.02, 15.32, 48.95], [3.64, 12.28, 47.5], [3.63, 14.71, 47.32], [0.03, 14.61, 46.94], [0.03, 12.49, 46.92], [5.31, 17.55, 46.13], [1.97, 17.55, 46.12], [5.52, 15.31, 45.91], [1.74, 15.32, 45.91], [5.32, 12.31, 43.93], [1.97, 12.31, 43.93], [5.51, 14.54, 43.78], [1.74, 14.55, 43.76], [3.63, 15.45, 42.88], [3.64, 11.61, 42.83], [0.04, 11.68, 42.62], [0.02, 15.23, 42.44], [3.62, 12.25, 40.79], [3.65, 14.66, 40.61], [0.04, 14.58, 40.4], [0.03, 12.47, 40.35], [5.34, 17.54, 39.47], [1.9, 17.52, 39.46], [5.57, 15.3, 39.31], [1.72, 15.28, 39.3], [5.38, 12.29, 37.3], [1.97, 12.3, 37.3], [5.44, 14.53, 37.16], [1.74, 14.54, 37.12], [3.6, 15.45, 36.21], [3.67, 11.6, 36.24], [0.09, 11.68, 35.9], [7.17, 15.19, 35.84], [3.67, 12.3, 34.23], [3.53, 14.71, 33.88], [7.2, 14.66, 33.76], [0.31, 12.55, 33.6], [5.05, 17.35, 32.75], [1.63, 17.6, 33.52], [5.51, 15.15, 32.6], [1.59, 15.56, 32.71], [5.33, 0.35, 50.68], [1.94, 0.35, 50.68], [5.5, 2.35, 49.83], [1.75, 2.36, 49.83], [3.63, 3.55, 49.65], [3.63, 17.61, 49.58], [0.03, 17.77, 49.26], [0.02, 3.4, 48.95], [3.64, 0.35, 47.5], [3.63, 2.79, 47.32], [0.03, 2.69, 46.94], [0.03, 0.57, 46.92], [5.31, 5.63, 46.13], [1.97, 5.63, 46.12], [5.52, 3.39, 45.91], [1.74, 3.4, 45.91], [5.32, 0.39, 43.93], [1.97, 0.39, 43.93], [5.51, 2.62, 43.78], [1.74, 2.63, 43.76], [3.63, 3.53, 42.88], [3.64, 17.57, 42.83], [0.04, 17.64, 42.62], [0.02, 3.31, 42.44], [3.62, 0.33, 40.79], [3.65, 2.74, 40.61], [0.04, 2.66, 40.4], [0.03, 0.55, 40.35], [5.34, 5.62, 39.47], [1.9, 5.6, 39.46], [5.57, 3.37, 39.31], [1.72, 3.36, 39.3], [5.27, 0.41, 37.33], [1.88, 0.4, 37.32], [5.45, 2.64, 37.15], [1.73, 2.64, 37.11], [3.6, 3.54, 36.21], [3.58, 17.57, 36.27], [7.16, 17.61, 35.98], [7.17, 3.35, 35.85], [3.58, 0.37, 34.25], [3.58, 2.79, 33.9], [7.06, 2.7, 33.82], [6.86, 0.57, 33.7], [5.53, 5.56, 33.33], [2.15, 5.4, 32.77], [5.49, 3.47, 32.6], [1.55, 3.19, 32.69]], "largest_force_eV_per_A": 0.069}, "notes_on_the_results": {"warnings": ["In the slab of Cu₂MgSiS₄, the elements' potentials have shifted from the bulk's by amounts that differ by 0.32 eV, and their mean places its edges."]}, "run_times": ["structure search with the learned potential PET-MAD and D3 (228 atoms): 452 s on 16 vCPUs (AMD EPYC).", "r²SCAN+rVV10 potentials and edges of a bulk crystal in our DFT code, 2 runs (6 to 16 atoms): 13 to 19 s each on 16 vCPUs (Intel Xeon).", "HSE06 band edges of a bulk crystal in our DFT code, 2 runs (6 to 16 atoms): 22 to 25 s each on 16 vCPUs (AMD EPYC, Intel Xeon).", "r²SCAN+rVV10 relaxation of a slab in our DFT code, 3 runs (84 to 228 atoms): 158 to 966 s each on 16 vCPUs (AMD EPYC).", "r²SCAN+rVV10 single point of a slab in our DFT code (228 atoms): 456 s on 60 vCPUs (AMD EPYC).", "r²SCAN+rVV10 single point of a slab in our DFT code, 2 runs (84 to 144 atoms): 139 to 170 s each on 16 vCPUs (AMD EPYC)."]}